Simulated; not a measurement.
{"material": "I-42d CdGeAs₂(110) on P4mm BaTiO₃(110)", "family": "junctions of semiconductors and insulators", "design": {"substrate": "BaTiO3", "film": "CdGeAs2", "fit": 1}, "method": "One abrupt interface between two stoichiometric slabs in vacuum, at 0 K, with the film strained to the substrate. Indices are on the axes of each space group's standard setting. Each crystal was relaxed beforehand in r²SCAN+rVV10 in VASP. The learned potential PET-MAD ranked its faces and endings, and with D3 chose the arrangement, and but for magnetic metals and some other magnets set the film's thinning and inner displacements and each slab's far face, which DFT holds as they are. r²SCAN+rVV10 in our DFT code (PAW, 480 eV, dipole correction) relaxed up to 6 Å on each side of the interface, and the same atoms of each slab alone, for up to three pairs of endings. The values are those of the pair with the highest work of separation less the cost of its two cuts, which is the potential's less what the bare slabs gain in DFT. Band edges are those of the unstrained bulk crystals in HSE06, plus any spin–orbit shift from r²SCAN in VASP, lined up by the atoms' potentials in each slab's middle, and followed to the interface along any field there.", "check_against_measurements": {"summary": "The valence offsets were compared with published measurements on 103 pairs, whatever face was measured, and the conduction offsets on 40, many of them derived from measured gaps. They were 0.91 and 0.93 eV off (root mean square). Half of the valence offsets were within 0.38 eV, but 19 missed by over 1 eV, and the worst by 3.9 eV. Sorted afterwards, those with a face that is said to be made neutral by a partly filled plane, or with a warning of a field, did no better than predicting no change, and those with a gap of over 6 eV were about 1.2 eV off. The work and the dipole are unchecked. About a fifth of the library was added after this comparison: most of its magnets, ordered alloys and semimetals, every crystal of over 24 atoms, and those with Pr, Nd or a noble gas.", "properties": {"valence offset": {"bar": "missed, with a mean error in a change of 0.92 eV, against a bar of 0.35 and 1.76 for predicting no change", "least_change_taken_as_resolved": "0.95 eV"}, "conduction offset": {"bar": "missed, with a mean error in a change of 0.70 eV, against a bar of 0.35 and 1.42 for predicting no change", "least_change_taken_as_resolved": "0.95 eV"}}}, "known_limit": "Our DFT code often warns that a k-mesh, which is shifted off Γ, lacks the crystal's symmetry. For 107 bulk crystals with that warning, the HSE06 gaps were within 0.1 eV of VASP's. Its effect on the slabs is untested.", "warnings": ["Nothing tests how far the two crystals would react in time, or whether this interface could be grown. Other faces, endings or oxygen contents can give very different values."], "caution": "Some of these results are doubtful; see the notes after them.", "substrate": {"formula": "BaTiO3", "space_group": "P4mm", "lattice_lengths_A": [3.976, 3.976, 4.038], "face": "(110)", "cells_in_the_ending": 1, "outer_planes_before_relaxing": "O, BaTiO at 1.4 Å, O₂ at 2.8 Å (the cut goes through a plane of O₂, and leaves it partly filled, with O)", "on_the_relaxed_bare_face": "each element's outermost atom lies at a depth of 0.0 Å for O, 1.0 Å for Ba and 1.2 Å for Ti", "hse06_gap_eV": 3.28, "r2scan_rvv10_gap_without_spin_orbit_coupling_eV": 2.21, "spin_orbit_coupling_included": true, "bare_ionisation_energy_eV": 6.9, "bare_electron_affinity_eV": 3.62}, "film": {"formula": "CdGeAs2", "space_group": "I-42d", "lattice_lengths_A": [5.96, 5.96, 11.266], "face": "(110)", "cells_in_the_ending": 1, "outer_planes_before_relaxing": "CdGeAs₂, CdGeAs₂ at 2.2 Å", "on_the_relaxed_bare_face": "each element's outermost atom lies at a depth of 0.0 Å for As, 1.0 Å for Cd and 1.0 Å for Ge", "note": "The lattice lengths are the unstrained crystal's, and the bare levels the strained film's.", "hse06_gap_eV": 0.45, "r2scan_rvv10_gap_without_spin_orbit_coupling_eV": 0.15, "spin_orbit_coupling_included": true, "bare_ionisation_energy_eV": 5.02, "bare_electron_affinity_eV": 4.57}, "fit": "1 cell of CdGeAs₂(110) on 2 of BaTiO₃(110), with [1-1-1] along [1-11], in 45.4 Å² and 114 atoms; the film is strained by −0.2% and −4.2% in the plane and +1.4% along its normal", "values": {"valence_offset_eV": 3.31, "conduction_offset_eV": 0.47, "work_of_separation_J_per_m2": 0.96, "shortest_distance_across_A": 1.87, "interface_dipole_eV": 1.42, "alignment": "a broken gap (type III), with the lower conduction edge in BaTiO₃ and the higher valence edge in CdGeAs₂"}, "standard_errors": {"valence_offset_eV": 0.2, "conduction_offset_eV": 0.2, "interface_dipole_eV": 0.2}, "definitions": {"valence_offset_eV": "The film's valence edge less the substrate's.", "conduction_offset_eV": "The film's conduction edge less the substrate's.", "work_of_separation_J_per_m2": "The energy to part the interface into two relaxed slabs, with the film still strained.", "shortest_distance_across_A": "The shortest distance between an atom of the substrate and one of the film.", "interface_dipole_eV": "How far joining raises the film's levels against the substrate's, from where a common vacuum level puts them.", "standard_errors": "Rough allowances for tied endings, a field in a slab, charge in r²SCAN's bands or a semimetal's gap on the k-mesh. They aren't statistical, and leave out the method's own error."}, "search": ["the learned potential PET-MAD, with D3's dispersion, relaxed 32 placings, and has a work of separation of 1.09 J/m² for this one", "BaTiO₃ ends, before relaxing and in one cell of its face, in O, BaTiO at 1.4 Å, O₂ at 2.8 Å (the cut goes through a plane of O₂, and leaves it partly filled, with O)", "CdGeAs₂ ends, before relaxing and in one cell of its face, in CdGeAs₂, CdGeAs₂ at 2.2 Å"], "other_endings": [], "bonding": "shortest distance across 1.87 Å (Ge–O, the film's atom first); contacts within 1.17 times their covalent radii and 0.7 Å of both atoms' shortest: Ge–O 2.2 per nm² at 1.87 Å, Cd–O 2.2 per nm² at 2.32 Å, As–Ba 4.4 per nm² at 3.19–3.34 Å", "structure": {"cell_A": [[4.038, 5.623, 0.0], [-4.038, 5.623, 0.0], [0.0, 0.0, 56.0]], "symbols": "O Ba Ti O O O Ba Ti O O O Ba Ti O O O Ba Ti O O O Ba Ti O O O Ba Ti O O O Ba Ti O O O Ba Ti O O O Ba Ti O O O Ba Ti O O O Ba Ti O O O Ba Ti O O O Ba Ti O O O Ba Ti O O As Cd Ge As As Cd Ge As As Cd Ge As As Cd Ge As As Cd Ge As As Cd Ge As As Cd Ge As As Cd Ge As As Cd Ge As As Cd Ge As As Cd Ge As", "substrate_atoms": 70, "positions_from_the_learned_potential_A": [[-2.06, 7.02, 6.51], [-0.0, 11.24, 7.53], [-1.98, 8.22, 7.77], [-0.07, 8.55, 7.69], [1.96, 4.35, 9.01], [-2.05, 7.08, 9.18], [0.02, 2.79, 10.53], [-1.93, 5.54, 10.48], [-0.09, 5.61, 10.48], [-2.06, 7.03, 11.91], [1.97, 4.22, 11.91], [-4.03, 5.62, 13.31], [-1.95, 8.43, 13.31], [-0.08, 8.43, 13.31], [1.97, 4.22, 14.72], [-2.06, 7.03, 14.72], [0.01, 2.81, 16.13], [-1.95, 5.62, 16.13], [-0.08, 5.62, 16.13], [-2.06, 7.03, 17.53], [1.97, 4.22, 17.53], [-4.03, 5.62, 18.94], [-1.95, 8.43, 18.94], [-0.08, 8.43, 18.94], [1.99, 4.23, 20.41], [-2.07, 7.04, 20.35], [0.01, 2.83, 21.71], [-1.94, 5.62, 21.74], [-0.11, 5.65, 21.78], [-2.06, 7.12, 23.08], [1.93, 4.4, 23.27], [-0.01, 0.09, 24.8], [-1.96, 8.33, 24.43], [-0.11, 8.59, 24.49], [-2.08, 7.14, 25.78], [1.97, 7.02, 6.51], [-0.0, 5.62, 7.53], [2.06, 8.22, 7.77], [-0.07, 2.93, 7.69], [-2.08, 4.35, 9.01], [1.98, 7.08, 9.18], [0.02, 8.41, 10.53], [2.1, 5.54, 10.48], [3.95, 5.61, 10.48], [1.97, 7.03, 11.91], [-2.06, 4.22, 11.91], [0.01, 5.62, 13.31], [-1.95, 2.81, 13.31], [-0.08, 2.81, 13.31], [-2.06, 4.22, 14.72], [1.97, 7.03, 14.72], [0.01, 8.43, 16.13], [2.09, 5.62, 16.13], [3.95, 5.62, 16.13], [1.97, 7.03, 17.53], [-2.06, 4.22, 17.53], [0.01, 5.62, 18.94], [-1.95, 2.81, 18.94], [-0.08, 2.81, 18.94], [-2.06, 4.24, 20.41], [1.97, 7.07, 20.37], [0.02, 8.45, 21.73], [2.1, 5.58, 21.77], [3.94, 5.65, 21.8], [1.96, 7.11, 23.19], [-2.09, 4.39, 23.32], [0.01, 5.75, 24.76], [-1.93, 2.8, 24.41], [-0.1, 2.91, 24.45], [1.93, 7.35, 26.01], [0.07, 3.95, 49.49], [2.04, 8.38, 48.53], [1.86, 2.87, 48.52], [-0.18, 9.73, 49.01], [-2.05, 6.67, 46.95], [-0.0, 5.04, 47.02], [0.03, 10.88, 46.87], [2.07, 6.59, 46.65], [0.09, 9.49, 44.83], [-2.02, 8.0, 44.68], [1.98, 8.0, 44.69], [-0.13, 3.83, 44.62], [1.89, 6.62, 42.7], [-0.02, 10.78, 42.56], [-0.03, 5.18, 42.58], [-1.94, 6.65, 42.45], [0.08, 3.83, 40.56], [2.0, 7.97, 40.45], [-2.05, 8.0, 40.43], [-0.13, 9.43, 40.3], [-2.15, 6.62, 38.43], [-0.02, 5.16, 38.28], [-0.03, 10.81, 38.3], [2.1, 6.65, 38.17], [0.08, 9.46, 36.28], [-2.04, 7.97, 36.17], [1.99, 8.0, 36.15], [-0.13, 3.81, 36.03], [1.89, 6.62, 34.15], [-0.02, 10.78, 34.01], [-0.03, 5.18, 34.03], [-1.94, 6.65, 33.9], [0.06, 3.78, 32.06], [1.96, 7.92, 31.83], [-2.04, 8.0, 31.88], [-0.13, 9.46, 31.77], [-2.1, 6.59, 29.93], [-0.01, 5.05, 29.79], [-0.02, 10.82, 29.73], [2.07, 6.62, 29.57], [0.1, 9.57, 27.67], [-2.09, 8.13, 27.84], [2.11, 8.18, 27.66], [-0.11, 4.03, 27.46]], "relaxed_positions_A": [[-2.06, 7.02, 6.51], [-0.0, 11.24, 7.53], [-1.98, 8.22, 7.77], [-0.07, 8.55, 7.69], [1.96, 4.35, 9.01], [-2.05, 7.08, 9.18], [0.02, 2.79, 10.53], [-1.93, 5.54, 10.48], [-0.09, 5.61, 10.48], [-2.06, 7.03, 11.91], [1.97, 4.22, 11.91], [-4.03, 5.62, 13.31], [-1.95, 8.43, 13.31], [-0.08, 8.43, 13.31], [1.97, 4.22, 14.72], [-2.06, 7.03, 14.72], [0.01, 2.81, 16.13], [-1.95, 5.62, 16.13], [-0.08, 5.62, 16.13], [-2.06, 7.03, 17.53], [1.97, 4.22, 17.53], [-4.03, 5.62, 18.94], [-1.95, 8.43, 18.94], [-0.08, 8.43, 18.94], [1.98, 4.24, 20.39], [-2.07, 7.05, 20.34], [0.01, 2.83, 21.71], [-1.94, 5.62, 21.74], [-0.1, 5.66, 21.77], [-2.06, 7.13, 23.06], [1.93, 4.41, 23.25], [-0.02, 0.08, 24.8], [-1.97, 8.32, 24.44], [-0.12, 8.58, 24.47], [-2.07, 7.12, 25.76], [1.97, 7.02, 6.51], [-0.0, 5.62, 7.53], [2.06, 8.22, 7.77], [-0.07, 2.93, 7.69], [-2.08, 4.35, 9.01], [1.98, 7.08, 9.18], [0.02, 8.41, 10.53], [2.1, 5.54, 10.48], [3.95, 5.61, 10.48], [1.97, 7.03, 11.91], [-2.06, 4.22, 11.91], [0.01, 5.62, 13.31], [-1.95, 2.81, 13.31], [-0.08, 2.81, 13.31], [-2.06, 4.22, 14.72], [1.97, 7.03, 14.72], [0.01, 8.43, 16.13], [2.09, 5.62, 16.13], [3.95, 5.62, 16.13], [1.97, 7.03, 17.53], [-2.06, 4.22, 17.53], [0.01, 5.62, 18.94], [-1.95, 2.81, 18.94], [-0.08, 2.81, 18.94], [-2.06, 4.24, 20.4], [1.97, 7.07, 20.35], [0.02, 8.46, 21.73], [2.1, 5.58, 21.77], [3.94, 5.66, 21.78], [1.96, 7.12, 23.17], [-2.09, 4.39, 23.32], [0.02, 5.76, 24.74], [-1.93, 2.79, 24.41], [-0.09, 2.9, 24.41], [1.94, 7.33, 25.99], [0.07, 3.94, 49.49], [2.04, 8.37, 48.52], [1.86, 2.87, 48.51], [-0.18, 9.72, 49.0], [-2.05, 6.66, 46.94], [-0.0, 5.03, 47.01], [0.03, 10.87, 46.86], [2.07, 6.59, 46.65], [0.09, 9.49, 44.83], [-2.02, 7.99, 44.67], [1.98, 7.99, 44.68], [-0.13, 3.82, 44.62], [1.89, 6.61, 42.69], [-0.02, 10.77, 42.55], [-0.03, 5.18, 42.57], [-1.94, 6.64, 42.44], [0.08, 3.82, 40.55], [2.0, 7.96, 40.44], [-2.05, 7.99, 40.42], [-0.13, 9.42, 40.3], [-2.15, 6.61, 38.42], [-0.02, 5.15, 38.28], [-0.03, 10.8, 38.29], [2.1, 6.64, 38.17], [0.08, 9.45, 36.28], [-2.04, 7.96, 36.17], [1.99, 7.99, 36.15], [-0.13, 3.8, 36.02], [1.89, 6.61, 34.14], [-0.02, 10.77, 34.0], [-0.03, 5.18, 34.02], [-1.94, 6.64, 33.89], [0.06, 3.79, 32.04], [1.97, 7.92, 31.84], [-2.04, 7.99, 31.88], [-0.13, 9.45, 31.75], [-2.11, 6.6, 29.9], [-0.02, 5.05, 29.76], [-0.03, 10.8, 29.72], [2.07, 6.6, 29.56], [0.12, 9.57, 27.64], [-2.1, 8.15, 27.83], [2.1, 8.14, 27.66], [-0.15, 4.03, 27.41]], "largest_force_eV_per_A": 0.028}, "notes_on_the_results": {"warnings": ["The slab of BaTiO₃ carries a field, by which its levels are put 0.17 eV lower at the interface than in its middle. The values are less sure for that.", "BaTiO₃'s bare levels, and so the dipole, are those of its partly filled plane, and may be far from a real surface's. So may the line-up, where the crystals hardly bond.", "In r²SCAN's narrower gaps the two crystals' bands overlap, so charge that passes between them may make the offsets too small."]}, "run_times": ["structure search with the learned potential PET-MAD and D3 (114 atoms): 300 s on 16 vCPUs (AMD EPYC).", "r²SCAN+rVV10 potentials and edges of a bulk crystal in our DFT code, 2 runs (5 to 8 atoms): 7 to 8 s each on 16 vCPUs (AMD EPYC, Intel Xeon).", "HSE06 band edges of a bulk crystal in our DFT code, 2 runs (5 to 8 atoms): 14 to 21 s each on 16 vCPUs (AMD EPYC, Intel Xeon).", "r²SCAN+rVV10 relaxation of a slab in our DFT code, 3 runs (44 to 114 atoms): 109 to 514 s each on 16 vCPUs (AMD EPYC).", "r²SCAN+rVV10 single point of a slab in our DFT code, 3 runs (44 to 114 atoms): 49 to 251 s each on 16 vCPUs (AMD EPYC)."]}